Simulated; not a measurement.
{"formula": "Cu2MnCr3S8", "space_group": "Pmna", "property": "plasma frequency and Fermi velocity", "method": {"name": "r²SCAN", "program": "The DFT code and BoltzTraP2 26.3.1", "known_error": "In our tests on 28 metals, its plasma frequencies missed the measured ones by 13% in the median and were mostly too high, most of all in the magnets Fe and FeSn, at 1.7 and 2.6 times the measured."}, "notes": ["BoltzTraP2 interpolated the bands from 546 irreducible k-points. The sums over the Fermi surface are at 300 K, without spin–orbit coupling. The plasma frequency is Drude's, unscreened. All electrons are taken to have one mean free path λ, which isn't calculated. Correlations that make electrons heavier are left out.", "These are the figures of the magnetic order that is given, and can change much with that order.", "The remaining notes are on the crystal's structure and ground state.", "Without a U, r²SCAN can turn an insulating sulfide or selenide with moments into a metal, as r²SCAN did GaV₄S₈ in our tests, though most such metals had no gap in HSE06 either.", "r²SCAN can give a metal moments that are too large, or that the real one lacks, and can choose the wrong order."], "values": {"plasma_frequency_eV": 1.59, "rms_fermi_velocity_1e5_m_per_s": 2.17, "resistivity_times_mean_free_path_1e-16_ohm_m2": 45.2, "lowest_plasma_frequency_eV": 1.51, "highest_plasma_frequency_eV": 1.73, "resistivity_times_mean_free_path_along_best_axis_1e-16_ohm_m2": 38.0, "resistivity_times_mean_free_path_along_worst_axis_1e-16_ohm_m2": 50.6, "spin_polarisation_of_current_percent": 72}, "structure": {"cell": {"a": 6.95, "b": 6.964, "c": 9.841}, "sites": [["Cu", "4h", 0, 0.2489, 0.3733], ["Mn", "2a", 0, 0, 0], ["Cr", "2d", 0, 0.5, 0], ["Cr", "4g", 0.25, 0.7504, 0.25], ["S", "4h", 0, 0.014, 0.7601], ["S", "4h", 0, 0.484, 0.7569], ["S", "8i", 0.2347, 0.2477, 0.993]], "relaxed_in": "r²SCAN", "starting_structure": "a guess, made by putting other elements into another crystal's structure, and relaxing or resizing it with learned potentials"}, "ground_state": {"method": "r²SCAN", "program": "dft", "energy_above_hull_meV_per_atom": 0, "magnetic_order": "ferromagnetic"}, "notes_on_the_results": {"notes": ["The plasma frequency is 1.73 eV along a, 1.53 along b and 1.51 along c, with a root mean square of 1.59.", "The resistivity times λ is 38.0 × 10⁻¹⁶ Ω m² along a, 49.3 along c and 50.6 along b, with a harmonic mean of 45.2.", "The mean plasma frequency is 1.48 eV for the majority spin and 0.59 eV for the minority spin, which add in squares. In these sums the two spins have 0.32 and 0.03 states per eV and atom, with root-mean-square velocities of 2.12 and 2.57 × 10⁵ m/s. With one relaxation time, the current's spin polarisation is 72%, in favour of the majority spin."]}, "run_times": {"this_property": ["r²SCAN single point with band energies, 12 runs (28 atoms, 192 k-points, spin-polarised): from 74 s (bands at 36 k-points) to 2.3 min (bands at 160 k-points) on 16 vCPUs (AMD EPYC), summing to 24 min.", "BoltzTraP2, band interpolation and Boltzmann transport, 4 runs (28 atoms): from 3 s (15 bands, 36 irreducible k-points) to 6 s (16 bands, 546 irreducible k-points) on 4 vCPUs, summing to 16 s.", "Together these used 6.4 vCPU-hours."]}}